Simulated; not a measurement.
{"property": "how strain changes a point defect's energies", "host": "monoclinic HfO2", "formula": "HfO2", "defect": "Mg on a site of Hf paired with Sn on a site of Hf", "symbol": "Mg_Hf–Sn_Hf", "method": "Plane-wave PAW DFT, in a supercell of 144 sites with one k-point away from Γ, Gaussian smearing of 0.01 eV and no symmetry, at 0 K and without vibrations, dispersion or spin–orbit coupling. Each charge starts from its own lowest site, structure and spin, which a search of many sites, rebonded shapes and random moves had found in r²SCAN and HSE06, without strain and with an older build. HSE06 relaxed the atoms to 0.005 eV/Å without strain, and to 0.01 at each strain of the series. DD-r²SCAN and r²SCAN each moved the atoms again, without strain. Each method has its own lattice and elastic constants, and its cutoff's middle is 510 eV in HSE06, 570 eV in DD-r²SCAN and 570 eV in r²SCAN. DD-r²SCAN is a dielectric-dependent global hybrid on r²SCAN, whose 22.0% of exact exchange is the inverse of r²SCAN's optical permittivity. Each relaxed cell was searched for lower electronic states. A strained one starts from the unstrained structure and magnetic order, so another form may come lower under strain. Dipoles come from the stress less the perfect supercell's, averaged over the defect's own symmetry. Charged formation energies have Kumagai and Oba's correction, with r²SCAN's static permittivity and its slope in the strain. Their dipoles take the band edge's own slope, in place of the program's estimated offset.", "known_error": "Against measurements, and as a share of their mean size, HSE06 missed the volumes of 12 dopants in Si, Ge, GaAs and diamond by 20% on average, the pressure shifts of 16 levels in Si, Ge, GaAs and InP by 19%, and the traceless dipoles of 6 defects in Si and diamond by 26%, with every clear sign right. Most of those levels' shifts are largely the band's own. No other host was checked, and so no oxide or nitride.", "definitions": "Strain and stress are positive in tension. The conventional cell's a lies along x and its b in the plane of x and y, and tensors are listed as xx, yy, zz, yz, xz and xy. The elastic dipole is minus the formation energy's slope in the strain, with the atoms' chemical potentials fixed. The relaxation volume is that energy's slope in the pressure, where 1 Å³ is 6.24 meV/GPa. It's the crystal's change of volume at a fixed number of sites. An atom's listed neighbours are only its nearest, and may leave out bonds that are over about a tenth longer. A charged defect's values depend on where its electrons go, and have the Fermi level tied to the valence band's top unless they name the conduction band. Where a strain splits either edge, dipoles and slopes take its mean, while the series takes the highest valence state and the lowest conduction one. Under biaxial strain the crystal is a film on the named plane with a free face, and under uniaxial stress a bar along the named direction with free sides, both by linear elasticity. The values hold only for the printed form and its copies under the host's symmetry. Any form on an unlike site or along an unlike bond wasn't strained, though it can lie close in energy and have slopes of the other sign.", "notes": ["At the charge -4: In the search this pair lay above its separated parts at every Fermi level, so it isn't bound, and would last only while they can't move.", "By the search it can also take the charge +1 and +2, at which it wasn't strained."], "host_crystal": {"space_group": "P2_1/c", "a_b_c_Å": {"HSE06": [5.127, 5.174, 5.302], "DD-r²SCAN": [5.102, 5.164, 5.274], "r²SCAN": [5.113, 5.182, 5.295]}, "β_in_HSE06_degrees": 99.6, "volume_per_atom_Å3": {"HSE06": 11.56, "DD-r²SCAN": 11.42, "r²SCAN": 11.53}, "bulk_modulus_GPa": {"HSE06": 209, "DD-r²SCAN": 202, "r²SCAN": 195}, "elastic_constants_in_HSE06_GPa": {"C11": 358, "C12": 180, "C13": 107, "C15": 45, "C22": 421, "C23": 174, "C25": -9, "C33": 305, "C35": 2, "C44": 97, "C46": -11, "C55": 101, "C66": 141}, "band_gap_eV": {"HSE06": 5.72, "DD-r²SCAN": 6.59, "r²SCAN": 4.59}, "gap_under_pressure_meV_per_GPa": {"HSE06": 0.4, "DD-r²SCAN": 7.8, "r²SCAN": 5.4}, "dipole_to_add_per_unit_charge_for_the_conduction_band_in_HSE06_eV": [0.9, 1.7, -2.1, 0.0, -2.7, 0.0]}, "states": [{"charge": 0, "net_spin_μB": 0, "structure_in_HSE06": {"point_group_within_0.1_Å": "1", "in_words": "One Mg has 4 O at 2.03 to 2.13 Å and 3 O at 2.29 to 2.33 Å, and lies 0.23 Å from a site of Hf, which in the perfect crystal has 7 neighbours at a mean 2.15 Å. One Sn has 4 O at 2.01 to 2.04 Å and 2 O at 2.21 to 2.22 Å, and lies on a site of Hf, which in the perfect crystal has 7 neighbours at a mean 2.15 Å. The host's other largest moves are O by 0.89 Å and O by 0.57 Å.", "nearest_atoms_Å": ["Mg -0.21 -1.22 1.35", "Sn 0.21 1.22 -1.35", "O 1.92 2.14 -0.81", "O -0.86 -2.50 -0.09", "O -0.40 2.63 -2.67", "O 1.42 -0.32 -1.92", "O -1.15 0.12 -0.32", "O 1.57 -2.15 1.72", "O 0.96 0.46 1.53", "O -1.29 -2.57 2.59", "O -0.78 2.72 -0.06", "O -0.86 0.12 -2.94", "O 0.88 0.04 2.92", "O -1.73 0.13 2.41"]}, "Bader_charges_and_volumes_in_HSE06": "Mg +1.77 e and 4.9 Å³; Sn +2.58 e and 10.5 Å³; the perfect host's Hf +2.77 e and 9.8 Å³; the perfect host's O -1.39 e and 12.5 Å³", "elastic_dipole_eV": {"HSE06": [1.4, -4.7, -0.9, 1.2, 4.1, -1.7], "DD-r²SCAN": [1.7, -5.6, 0.0, 1.2, 3.7, -1.7], "r²SCAN": [2.7, -4.0, 0.3, 1.2, 3.8, -1.7]}, "relaxation_volume_Å3": {"HSE06": -0.9, "DD-r²SCAN": -0.4, "r²SCAN": 0.1}, "slopes_of_the_formation_energy": {"meV_per_%_of_biaxial_strain": {"(0 0 1)": {"HSE06": 39, "DD-r²SCAN": 50, "r²SCAN": 28}}, "meV_per_%_of_strain_under_uniaxial_stress": {"[1 0 0]": {"HSE06": -13, "DD-r²SCAN": -20, "r²SCAN": -23}}}}, {"charge": -2, "net_spin_μB": 0, "structure_in_HSE06": {"point_group_within_0.1_Å": "1", "in_words": "One Mg has 6 O at 2.02 to 2.29 Å, and lies on a site of Hf, which in the perfect crystal has 7 neighbours at a mean 2.15 Å. One Sn has 6 O at 2.04 to 2.12 Å, and lies on a site of Hf, which in the perfect crystal has 7 neighbours at a mean 2.15 Å.", "nearest_atoms_Å": ["Mg 1.37 0.15 -1.00", "Sn -1.38 -0.15 1.00", "O 3.06 -0.92 -0.75", "O -3.13 0.88 0.80", "O -2.50 -1.67 1.84", "O 2.46 1.72 -1.82", "O 0.13 -1.35 0.19", "O -0.34 1.35 -0.06", "O -0.72 1.18 2.51", "O -2.16 -0.88 -0.81", "O 2.07 0.89 0.86", "O 0.62 -1.27 -2.51"]}, "Bader_charges_and_volumes_in_HSE06": "Mg +1.77 e and 4.9 Å³; Sn +2.62 e and 9.7 Å³", "elastic_dipole_eV": {"HSE06": [7.8, -4.2, 0.7, -0.7, 1.8, -2.4], "DD-r²SCAN": [8.5, -5.4, 2.6, -0.6, 1.3, -2.4], "r²SCAN": [8.5, -4.1, 2.3, -0.3, 1.5, -2.0]}, "relaxation_volume_Å3": {"HSE06": 2.0, "DD-r²SCAN": 3.5, "r²SCAN": 3.4}, "relaxation_volume_with_the_Fermi_level_at_the_conduction_band_Å3": {"HSE06": 1.9, "DD-r²SCAN": 1.0, "r²SCAN": 1.7}, "slopes_of_the_formation_energy": {"meV_per_%_of_biaxial_strain": {"(0 0 1)": {"HSE06": -24, "DD-r²SCAN": -2, "r²SCAN": -18}}, "meV_per_%_of_strain_under_uniaxial_stress": {"[1 0 0]": {"HSE06": -84, "DD-r²SCAN": -98, "r²SCAN": -92}}}}, {"charge": -4, "net_spin_μB": 0, "structure_in_HSE06": {"point_group_within_0.1_Å": "1", "in_words": "One Mg has 6 O at 1.99 to 2.28 Å, and lies 0.18 Å from a site of Hf, which in the perfect crystal has 7 neighbours at a mean 2.15 Å. One Sn has 3 O at 2.09 to 2.23 Å and 1 O at 2.51 Å, and lies 0.34 Å from a site of Hf, which in the perfect crystal has 7 neighbours at a mean 2.15 Å. The host's other largest moves are O by 0.42 Å, O by 0.39 Å and O by 0.35 Å.", "nearest_atoms_Å": ["Mg -1.27 -1.29 0.27", "Sn 1.26 1.29 -0.27", "O -0.56 0.34 -0.62", "O 0.48 -2.26 0.47", "O -0.55 -0.51 2.12", "O 0.36 3.10 0.46", "O -2.45 -2.76 1.35", "O -2.02 -2.61 -1.31", "O 0.75 2.11 -2.28", "O -2.96 -0.04 1.16", "O 2.40 -0.24 1.36", "O -2.74 0.01 -1.72"]}, "Bader_charges_and_volumes_in_HSE06": "Mg +1.76 e and 4.8 Å³; Sn +1.51 e and 16.5 Å³", "elastic_dipole_eV": {"HSE06": [36.1, 15.9, 15.9, 0.3, 3.7, -4.0], "DD-r²SCAN": [39.0, 15.5, 20.6, 0.3, 3.5, -4.0], "r²SCAN": [36.6, 15.0, 18.5, 0.3, 3.8, -3.8]}, "relaxation_volume_Å3": {"HSE06": 17.9, "DD-r²SCAN": 21.6, "r²SCAN": 20.5}, "relaxation_volume_with_the_Fermi_level_at_the_conduction_band_Å3": {"HSE06": 17.7, "DD-r²SCAN": 16.6, "r²SCAN": 17.0}, "slopes_of_the_formation_energy": {"meV_per_%_of_biaxial_strain": {"(0 0 1)": {"HSE06": -361, "DD-r²SCAN": -338, "r²SCAN": -328}}, "meV_per_%_of_strain_under_uniaxial_stress": {"[1 0 0]": {"HSE06": -262, "DD-r²SCAN": -295, "r²SCAN": -272}}}}], "levels": [{"transition": "(0/-2)", "notes": ["These charges' lowest forms are different centres, on unlike sites, along unlike axes or with their parts exchanged. So this level and its shifts hold only if the defect can move from one to the other."], "above_the_valence_band_eV": {"HSE06": 1.45, "DD-r²SCAN": 1.8, "r²SCAN": 0.58}, "growth_of_its_distance_from_the_valence_band_meV_per_GPa": {"HSE06": 9, "DD-r²SCAN": 12, "r²SCAN": 10}, "growth_of_its_distance_from_the_conduction_band_meV_per_GPa": {"HSE06": -9, "DD-r²SCAN": -4, "r²SCAN": -5}}, {"transition": "(-2/-4)", "notes": ["These charges' lowest forms are different centres, on unlike sites, along unlike axes or with their parts exchanged. So this level and its shifts hold only if the defect can move from one to the other."], "above_the_valence_band_eV": {"HSE06": 4.8, "DD-r²SCAN": 5.47, "r²SCAN": 4.09}, "growth_of_its_distance_from_the_valence_band_meV_per_GPa": {"HSE06": 50, "DD-r²SCAN": 57, "r²SCAN": 53}, "growth_of_its_distance_from_the_conduction_band_meV_per_GPa": {"HSE06": -49, "DD-r²SCAN": -49, "r²SCAN": -48}}], "agreement_of_the_methods": "Each of the defect's volumes and slopes has 3 methods. Of the 15 that aren't close to zero, they differ on the sign of 1 (the volume of the charge 0), and their range is a median 24% of the largest size. They agree on the order of the charges' volumes.", "series_in_HSE06": {"hydrostatic_pressure": {"volume_change_%": [-1.5, 0.0, 1.5], "pressure_GPa": [3.05, 0.0, -3.16], "band_gap_eV": [5.732, 5.718, 5.723], "charge_0": {"change_in_formation_energy_meV": [-8, 0, 24], "mean_distance_from_Mg_to_its_4_nearest_O_Å": [2.06, 2.067, 2.076], "mean_distance_from_Sn_to_its_6_nearest_O_Å": [2.08, 2.091, 2.102]}, "charge_-2": {"change_in_formation_energy_meV": [54, 0, -32], "mean_distance_from_Mg_to_its_4_nearest_O_Å": [2.099, 2.105, 2.112], "mean_distance_from_Sn_to_its_6_nearest_O_Å": [2.084, 2.088, 2.092]}, "charge_-4": {"change_in_formation_energy_meV": [378, 0, -326], "mean_distance_from_Mg_to_its_5_nearest_O_Å": [2.088, 2.098, 2.111], "mean_distance_from_Sn_to_its_3_nearest_O_Å": [2.157, 2.156, 2.159]}, "(0/-2)_between_different_centres_above_the_valence_band_eV": [1.477, 1.447, 1.419], "(-2/-4)_between_different_centres_above_the_valence_band_eV": [4.965, 4.803, 4.655]}, "biaxial_strain_on_(0 0 1)": {"strain_%": [-2.0, -1.0, 0.0, 1.0, 2.0], "stress_GPa": [-8.91, -4.41, 0.0, 4.24, 8.28], "volume_change_per_unit_strain": 1.08, "band_gap_eV": [5.882, 5.782, 5.718, 5.67, 5.63], "rise_of_the_valence_top_beyond_its_mean_slope_meV": [-37, -8, 0, -7, -28], "charge_0": {"change_in_formation_energy_meV": [-130, -53, 0, 27, 30], "mean_distance_from_Mg_to_its_4_nearest_O_Å": [2.028, 2.047, 2.067, 2.088, 2.109], "mean_distance_from_Sn_to_its_6_nearest_O_Å": [2.078, 2.084, 2.091, 2.099, 2.108]}, "charge_-2": {"change_in_formation_energy_meV": [57, 23, 0, -22, -45], "mean_distance_from_Mg_to_its_4_nearest_O_Å": [2.076, 2.09, 2.105, 2.119, 2.133], "mean_distance_from_Sn_to_its_6_nearest_O_Å": [2.065, 2.076, 2.088, 2.099, 2.11]}, "charge_-4": {"change_in_formation_energy_meV": [752, 365, 0, -354, -700], "mean_distance_from_Mg_to_its_5_nearest_O_Å": [2.074, 2.085, 2.098, 2.113, 2.128], "mean_distance_from_Sn_to_its_3_nearest_O_Å": [2.135, 2.147, 2.156, 2.164, 2.169]}, "(0/-2)_between_different_centres_above_the_valence_band_eV": [1.54, 1.484, 1.447, 1.422, 1.41], "(-2/-4)_between_different_centres_above_the_valence_band_eV": [5.15, 4.974, 4.803, 4.636, 4.475]}, "uniaxial_stress_along_[1 0 0]": {"strain_%": [-1.0, 0.0, 1.0], "stress_GPa": [-2.48, 0.0, 2.59], "volume_change_per_unit_strain": 0.49, "band_gap_eV": [5.737, 5.718, 5.7], "charge_0": {"change_in_formation_energy_meV": [15, 0, -12], "mean_distance_from_Mg_to_its_4_nearest_O_Å": [2.065, 2.067, 2.07], "mean_distance_from_Sn_to_its_6_nearest_O_Å": [2.087, 2.091, 2.094]}, "charge_-2": {"change_in_formation_energy_meV": [85, 0, -85], "mean_distance_from_Mg_to_its_4_nearest_O_Å": [2.105, 2.105, 2.105], "mean_distance_from_Sn_to_its_6_nearest_O_Å": [2.087, 2.088, 2.088]}, "charge_-4": {"change_in_formation_energy_meV": [260, 0, -264], "mean_distance_from_Mg_to_its_5_nearest_O_Å": [2.099, 2.098, 2.098], "mean_distance_from_Sn_to_its_3_nearest_O_Å": [2.16, 2.156, 2.153]}, "(0/-2)_between_different_centres_above_the_valence_band_eV": [1.482, 1.447, 1.41], "(-2/-4)_between_different_centres_above_the_valence_band_eV": [4.89, 4.803, 4.713]}}, "run_times": ["HSE06 relaxation and search for lower states of the perfect supercell, in the DFT code (144 atoms): 42 s on one H200.", "HSE06 relaxation and search for lower states, in the DFT code, 3 runs (144 atoms): 40 to 45 s each on one H100.", "HSE06 relaxations and searches for lower states under strain of the perfect supercell, in the DFT code, 2 runs (144 atoms): 76 to 92 s each on one H200.", "HSE06 relaxations and searches for lower states under strain of the perfect supercell, in the DFT code (144 atoms): 138 s on one H100.", "HSE06 relaxations and searches for lower states under strain, in the DFT code, 3 runs (144 atoms): 280 to 294 s each on one H100.", "DD-r²SCAN relaxation and search for lower states of the perfect supercell, in the DFT code (144 atoms): 56 s on one H200.", "DD-r²SCAN relaxation and search for lower states, in the DFT code, 3 runs (144 atoms): 61 to 73 s each on one H100.", "r²SCAN relaxation and search for lower states of the perfect supercell, in the DFT code (144 atoms): 178 s on 16 vCPUs (AMD EPYC).", "r²SCAN relaxation and search for lower states, in the DFT code, 3 runs (144 atoms): 284 to 330 s each on 16 vCPUs (AMD EPYC 9755)."]}